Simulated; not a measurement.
{"property": "nucleation of a metal on a surface: a small cluster, flat against heaped", "metal": "Mn", "atoms": 5, "substrate": "monolayer WSe₂", "series": ["Mn clusters on monolayer WSe₂, by the number of atoms", "Clusters of 5 atoms on monolayer WSe₂, by the metal", "Clusters of 5 Mn atoms, by the substrate"], "slab": "It's one free-standing layer. Its cell has 48 atoms.", "method": "Plane-wave PAW DFT in our DFT code, with a dipole correction, a 2×2 k-mesh and 0.03 eV of Gaussian smearing, from which the energies are extrapolated to none. r²SCAN+rVV10 (cutoff 510 eV) chose the structures. PBEsol (420 eV) and rev-vdW-DF2 (420 eV) relaxed those again wherever they give a value, with no wider search. Each of these has its own lattice constant. In our DFT code each final energy had a search for lower electronic states with collinear spins, which doesn't try every magnetic order. There is no spin–orbit, zero-point or thermal term, and no vibrations were calculated. The free atom is in each method's lowest state, which needn't be the real atom's.", "search": "The learned potentials PET-MAD-S v1.6.0 and PET-OMat-S v1.0.0 (with D3) and a third one relaxed 490 random, grown and altered starts, and any that split or came within 4.3 Å of its periodic image was dropped. r²SCAN+rVV10 at 450 eV on a 1×1 k-mesh shifted off Γ began to relax 22 of their low structures, and went on with 8, of which 4 had the full settings. A potential also chose some of the relaxations' steps, but every structure here ends on DFT's own forces (at most 0.06 eV/Å, or 0.08 in the other relaxed methods).", "definitions": "A cluster is heaped if an atom sits on top of others, or stands over 1.2 Å above one and clearly further from the slab, so an upright one counts. Any other is called flat, and can be tilted, puckered or even three-dimensional. Either may be a saddle. One under which a bond of the slab has parted counts apart, as reacted. Reactions, alloying and defects weren't searched for. But for their difference, the energies are of the lower of flat and heaped, and a positive binding is a gain.", "known_errors": "This method missed our own marks against measurements. In r²SCAN+rVV10, dimers' binding on metals had a median error of 47% (0.09 eV; always guessing the measured median gives 34%), too strong in 6 of 14, with the right sign in 10 of 11 changes over 0.1 eV. Lone atoms' binding, nearly all on metals, had a median error of 26% (0.53 eV; always guessing the measured median gives 15%), too strong in 21 of 26, with the right sign in 48 of 62 changes over 0.1 eV. Whether the flat cluster of six is the lower gave the observed wetting in 50 of 59 pairs, and wrongly said 'wets' in 9 and 'does not wet' in 0, while guessing that metals alone are wetted gets 50. No nitride, silica or passivated face was among these. A search of twice the effort from another seed, on 25 random pairs of this sort, ended over 0.1 eV lower for 8 of 129 structures and as much higher for 1 (by at most 1.2 eV, or 11% of that one's binding against free atoms). It found 6 forms that the first hadn't, and missed 3. With a denser mesh (and a metal one layer thicker) or a wider sheet, the binding per atom of 12 clusters of four against free atoms moved by at most 0.09 eV (2%). Heaped less flat moved by at most 0.11 eV (10% of its mean size), but for one case whose new search missed the lowest heap, by 2.0 eV.", "doubts": ["Some of these results are doubtful; see the notes after them."], "energies_eV": {"heaped less flat, for the whole cluster (positive if flat is lower)": {"r²SCAN+rVV10": -0.51, "PBEsol": -1.06, "rev-vdW-DF2": -1.08}, "binding per atom, against lone adatoms": {"r²SCAN+rVV10": 1.02}, "binding of the last atom, against a lone adatom": {"r²SCAN+rVV10": 1.5}, "binding per atom, against free atoms": {"r²SCAN+rVV10": 1.54, "PBEsol": 2.12, "rev-vdW-DF2": 1.73}, "binding against two clusters, of 3 and 2 atoms": {"r²SCAN+rVV10": 1.92, "PBEsol": 2.87, "rev-vdW-DF2": 2.76}}, "agreement_on_the_sign": {"heaped less flat, for the whole cluster (positive if flat is lower)": "all 3 methods agree", "binding per atom, against lone adatoms": "all 3 methods agree"}, "changes_of_form": ["The methods' values for the flat cluster are of unlike magnetic states, whose atoms' moments sum to 4.5 μB in r²SCAN+rVV10, 10.9 μB in PBEsol and 3.2 μB in rev-vdW-DF2."], "structures_in_r²SCAN+rVV10": {"surface_cell_ang": [[13.2, 0.0], [6.6, 11.43]], "flat": {"shape": "planar", "raised_atoms": 0, "distances_between_neighbours_ang": [2.59, 2.63, 2.68, 2.76, 2.76, 2.77, 2.83], "each_atom's_nearest_in_the_slab_ang": ["Se 2.68", "Se 2.68", "Se 2.65", "Se 2.58, Se 2.74, Se 2.79", "Se 2.65, Se 2.68, Se 2.79"], "heights_over_the_clean_slab's_highest_atom_but_H_ang": [2.53, 2.48, 2.58, 1.87, 1.9], "largest_move_of_a_slab_atom_but_H_ang": 0.09, "bader_charge_e": 1.46, "atoms'_Hirshfeld_moments_muB": [4.5, -4.8, 4.8, -4.4, 4.5], "moment_of_the_cell_muB": 5.0, "highest_filled_and_lowest_empty_level_on_the_mesh_from_the_vacuum_eV": [-3.72, -3.63], "binding_within_the_cluster_lifted_off_and_frozen_eV": 4.64, "binding_of_that_frozen_cluster_to_the_slab_eV": 2.56, "distance_to_its_periodic_image_ang": 8.4, "atoms_from_its_middle_ang": ["Mn -0.59 0.78 0.26", "Mn -0.31 -1.79 0.21", "Mn 1.98 -0.39 0.31", "Mn 1.73 2.13 -0.40", "Mn -2.81 -0.74 -0.38"], "nearest_slab_atoms_ang": ["Se 0.27 3.11 -2.29", "Se -1.26 0.25 -2.28", "Se 1.95 0.16 -2.29", "Se -2.97 -2.65 -2.24", "Se 0.30 -2.61 -2.27", "Se 3.61 3.10 -2.22", "Se -4.64 0.24 -2.24"]}, "heaped": {"shape": "three-dimensional", "raised_atoms": 2, "distances_between_neighbours_ang": [2.59, 2.59, 2.62, 2.64, 2.64, 2.7, 2.74, 2.74, 2.77], "each_atom's_nearest_in_the_slab_ang": ["Se 2.58", "Se 4.19", "Se 2.71, Se 2.77", "Se 3.44", "Se 2.51, Se 2.53, Se 2.58"], "heights_over_the_clean_slab's_highest_atom_but_H_ang": [2.33, 4.07, 2.16, 3.26, 1.67], "largest_move_of_a_slab_atom_but_H_ang": 0.06, "bader_charge_e": 1.11, "atoms'_Hirshfeld_moments_muB": [4.4, -4.5, 4.5, -4.7, 3.7], "moment_of_the_cell_muB": 3.0, "highest_filled_and_lowest_empty_level_on_the_mesh_from_the_vacuum_eV": [-3.68, -3.38], "binding_within_the_cluster_lifted_off_and_frozen_eV": 5.84, "binding_of_that_frozen_cluster_to_the_slab_eV": 1.88, "distance_to_its_periodic_image_ang": 9.8, "atoms_from_its_middle_ang": ["Mn -0.84 -1.30 -0.37", "Mn 0.56 0.22 1.37", "Mn 1.88 -1.03 -0.53", "Mn -1.82 0.97 0.56", "Mn 0.22 1.14 -1.03"], "nearest_slab_atoms_ang": ["Se 0.15 -0.75 -2.68", "Se 1.87 2.18 -2.65", "Se -1.50 2.17 -2.65", "Se 3.49 -0.69 -2.69", "Se -1.47 -3.55 -2.69", "Se -3.11 -0.71 -2.68", "W 0.19 1.22 -4.33", "Se 1.84 -3.56 -2.68"]}}, "lone_adatom": {"binding_against_the_free_atom_eV": {"r²SCAN+rVV10": 0.53, "PBEsol": 0.8}, "in_r²SCAN+rVV10": {"each_atom's_nearest_in_the_slab_ang": ["Se 2.68, Se 2.68, Se 2.72"], "heights_over_the_clean_slab's_highest_atom_but_H_ang": [1.9], "largest_move_of_a_slab_atom_but_H_ang": 0.06, "bader_charge_e": 0.56, "atoms'_Hirshfeld_moments_muB": [5.2], "moment_of_the_cell_muB": 5.0, "highest_filled_and_lowest_empty_level_on_the_mesh_from_the_vacuum_eV": [-3.72, -3.46]}}, "free_atom's_unpaired_electrons": {"r²SCAN+rVV10": 5.0, "PBEsol": 5.0, "rev-vdW-DF2": 5.0, "HSE06+D3(BJ)": 5.0, "r²SCAN+rVV10 in VASP": 5.0}, "clean_slab_in_r²SCAN+rVV10": {"band_edges_from_the_vacuum_on_a_3x3_mesh_through_Gamma_eV": [-5.35, -3.64]}, "other_runs": "Those of the lone adatom, the clean slab and the other references are in this pair's record of two atoms, and each smaller cluster's in its own.", "notes_on_the_results": {"doubts": ["The program questioned the state or energy of the flat cluster in r²SCAN+rVV10 (unconfirmed_state) and the flat cluster in rev-vdW-DF2 (unconfirmed_state)."]}, "run_times": ["relaxations with a learned potential, and not DFT, 5 runs (53 atoms): 1 to 10 s each on one shared H100.", "search for a cluster's structures on the learned potential PET-MAD-S v1.6.0 (53 atoms): 590 s on 8 vCPUs (AMD EPYC).", "search for a cluster's structures on the learned potential PET-OMat-S v1.0.0 (53 atoms): 317 s on 8 vCPUs (AMD EPYC).", "r²SCAN+rVV10 points of a first look at a cluster, in our DFT code, 8 runs (53 atoms): 179 to 948 s each on 8 vCPUs (AMD EPYC, AMD EPYC 9755, Intel Xeon).", "r²SCAN+rVV10 points of a first look at a cluster (first steps chosen on PET-MAD-S v1.6.0, corrected to them), in our DFT code, 7 runs (53 atoms): 216 to 2,272 s each on 8 vCPUs (AMD EPYC, Intel Xeon).", "r²SCAN+rVV10 points of a first look at a cluster (first steps chosen on PET-OMat-S v1.0.0, corrected to them), in our DFT code, 7 runs (53 atoms): 178 to 305 s each on 8 vCPUs (AMD EPYC, AMD EPYC 9755, Intel Xeon).", "r²SCAN+rVV10 points that relax a cluster, in our DFT code, 4 runs (53 atoms): 164 to 449 s each on 8 vCPUs (AMD EPYC, Intel Xeon).", "r²SCAN+rVV10 points that relax a cluster (first steps chosen on PET-OMat-S v1.0.0, corrected to them), in our DFT code, 4 runs (53 atoms): 129 to 873 s each on 8 vCPUs (AMD EPYC).", "r²SCAN+rVV10 points that relax a cluster, with the search for lower states, in our DFT code, 2 runs (53 atoms): 1,125 to 1,679 s each on 16 vCPUs (AMD EPYC, Intel Xeon).", "r²SCAN+rVV10 points that relax a cluster, with the search for lower states (first steps chosen on PET-OMat-S v1.0.0, corrected to them), in our DFT code, 2 runs (53 atoms): 3,129 to 3,208 s each on 16 vCPUs (AMD EPYC, Intel Xeon).", "PBEsol points that relax a cluster, with the search for lower states, in our DFT code (53 atoms): 1,853 s on 16 vCPUs (AMD EPYC 9755).", "rev-vdW-DF2 points that relax a cluster, with the search for lower states, in our DFT code (53 atoms): 2,551 s on 16 vCPUs (AMD EPYC 9755).", "r²SCAN+rVV10 single points of a cluster lifted off its slab, with the search for lower states, in our DFT code, 2 runs (5 atoms): 524 to 777 s each on 8 vCPUs (AMD EPYC 9755, Intel Xeon).", "PBEsol points that relax a cluster, with the search for lower states (first steps chosen on PET-OMat-S v1.0.0, corrected to them), in our DFT code (53 atoms): 1,561 s on 16 vCPUs (Intel Xeon).", "rev-vdW-DF2 points that relax a cluster, with the search for lower states (first steps chosen on PET-OMat-S v1.0.0, corrected to them), in our DFT code (53 atoms): 951 s on 16 vCPUs (Intel Xeon 6975P-C)."]}